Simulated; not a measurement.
{"series": "Adsorption of HCl on H-ended (100) faces", "what_changes": "the semiconductor", "about": "These values are gathered from the members' own records, and the series may have further members that aren't given here. A pair of members is compared in the methods that have both. The methods disagree on it if two put it in opposite orders, each by more than any stated margin, and it's otherwise too close to tell if one is within that margin. Signs are counted likewise. A percentage is null where the mean size is within the margin. Agreement between methods doesn't show that they're right.", "quantities": [{"quantity": "adsorption energy, in eV", "methods_and_checks": ["Plane-wave PAW DFT, with one adsorbate in a periodic slab's cell. A learned potential proposed the poses, r²SCAN+rVV10 relaxed the best, and the other functionals took its lowest structure, which they relaxed again on metals and left as it was elsewhere, so another form may be lower in them. Each value is for the lowest structure found in which the adsorbate stays whole, counted from the clean slab and the free adsorbate, and is negative for binding. A member that reacted in every start, or in effect in its lowest structure, is missing. Reactions weren't searched for and no barrier was calculated, so a member with no remark on a lower product may be only metastable too. Members can also differ in their cell, as each one's coverage shows, and unlike surfaces in their slab's thickness and in how fully they're ended."], "members": [{"member": "diamond(100)-(2×1), with one H on each dimer atom", "note": "1.0 per nm²; no bond to the surface; its class is unchecked against measurements", "r²SCAN+rVV10": -0.17, "rev-vdW-DF2": -0.14, "RPBE-D3": -0.18, "HSE06-D3": -0.17, "ωB97M-V": -0.17}, {"member": "Si(100)-(2×1), with one H on each dimer atom", "note": "0.8 per nm²; no bond to the surface; its class is unchecked against measurements", "r²SCAN+rVV10": -0.17, "rev-vdW-DF2": -0.17, "RPBE-D3": -0.16, "HSE06-D3": -0.22, "ωB97M-V": -0.19}, {"member": "Si₀.₅Ge₀.₅(100)-(2×1), with one H on each dimer atom", "note": "0.8 per nm²; no bond to the surface; its class is unchecked against measurements", "r²SCAN+rVV10": -0.2, "rev-vdW-DF2": -0.19, "RPBE-D3": -0.19, "HSE06-D3": -0.25, "ωB97M-V": -0.22}, {"member": "Ge(100)-(2×1), with one H on each dimer atom", "note": "0.8 per nm²; no bond to the surface; its class is unchecked against measurements", "r²SCAN+rVV10": -0.2, "rev-vdW-DF2": -0.18, "RPBE-D3": -0.19, "HSE06-D3": -0.25, "ωB97M-V": -0.22}, {"member": "GaAs(100)-(2×2), ending in As dimers with one H each", "note": "0.8 per nm²; no bond to the surface; its class is unchecked against measurements", "r²SCAN+rVV10": -0.33, "rev-vdW-DF2": -0.28, "RPBE-D3": -0.3, "HSE06-D3": -0.38, "ωB97M-V": -0.32}, {"member": "InP(100)-(2×2), ending in P dimers with one H each", "note": "0.7 per nm²; no bond to the surface; its class is unchecked against measurements", "r²SCAN+rVV10": -0.41, "rev-vdW-DF2": -0.37, "RPBE-D3": -0.37, "HSE06-D3": -0.44, "ωB97M-V": -0.36}], "agreement": {"margin": 0.05, "all methods": {"on_each_member's_sign": {"agree": 6, "disagree": 0}, "on_each_pair's_order": {"agree": 8, "disagree": 0, "too_close_to_tell": 7}}, "rev-vdW-DF2 against r²SCAN+rVV10": {"on_each_member's_sign": {"agree": 6, "disagree": 0}, "on_each_pair's_order": {"agree": 9, "disagree": 0, "too_close_to_tell": 6}, "mean_difference": 0.025, "mean_absolute_difference_as_percent_of_the_mean_size": 10.1, "mean_absolute_difference_in_changes_between_members_as_percent_of_their_mean_size": 20.8}, "RPBE-D3 against r²SCAN+rVV10": {"on_each_member's_sign": {"agree": 6, "disagree": 0}, "on_each_pair's_order": {"agree": 9, "disagree": 0, "too_close_to_tell": 6}, "mean_difference": 0.015, "mean_absolute_difference_as_percent_of_the_mean_size": 7.4, "mean_absolute_difference_in_changes_between_members_as_percent_of_their_mean_size": 18.5}, "HSE06-D3 against r²SCAN+rVV10": {"on_each_member's_sign": {"agree": 6, "disagree": 0}, "on_each_pair's_order": {"agree": 9, "disagree": 0, "too_close_to_tell": 6}, "mean_difference": -0.0383, "mean_absolute_difference_as_percent_of_the_mean_size": 15.5, "mean_absolute_difference_in_changes_between_members_as_percent_of_their_mean_size": 18.5}, "ωB97M-V against r²SCAN+rVV10": {"on_each_member's_sign": {"agree": 6, "disagree": 0}, "on_each_pair's_order": {"agree": 8, "disagree": 0, "too_close_to_tell": 7}, "mean_difference": 0.0, "mean_absolute_difference_as_percent_of_the_mean_size": 8.1, "mean_absolute_difference_in_changes_between_members_as_percent_of_their_mean_size": 27.4}}}]}